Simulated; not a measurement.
{"formula": "Cs2NaLuAs2", "space_group": "Ibam", "property": "Bader charges", "method": {"name": "r²SCAN+rVV10, with Bader's analysis of the density", "program": "our DFT code", "known_error": "In our tests on over 100 crystals, our DFT code's and VASP's mean charges of an element differed by 0.01 e in the median, and by about 0.3 e at most, in perchlorates, where our DFT code's match a calculation with all the electrons."}, "notes": ["A Bader charge is not an oxidation state: in a salt it's usually smaller, and in an alloy it also counts how the atoms share the space.", "Our own script averages the atoms' charges, and gives any maximum of the density on a bond between two like atoms of a non-metal or metalloid to those atoms.", "The remaining notes are on the crystal's structure and ground state.", "The gap in r²SCAN+rVV10 is typically 20 to 30% too narrow, by our tests."], "structure": {"cell": {"a": 7.107, "b": 16.371, "c": 7.018}, "sites": [["Cs", "8j", 0.21, 0.1828, 0], ["Na", "4a", 0, 0, 0.25], ["Lu", "4b", 0.5, 0, 0.25], ["As", "8j", 0.2187, 0.4103, 0]], "relaxed_in": "r²SCAN+rVV10", "starting_structure": "a guess, made by putting other elements into another crystal's structure, and relaxing or resizing it with learned potentials"}, "values": {"mean_charges_e": {"Cs": 0.69, "Na": 0.8, "Lu": 1.65, "As": -1.91}, "mean_basin_volumes_Å3": {"Cs": 40.7, "Na": 10.4, "Lu": 17.6, "As": 47.4}}, "ground_state": {"method": "r²SCAN+rVV10", "program": "our DFT code", "energy_above_hull_meV_per_atom": 0, "magnetic_order": "none"}, "run_times": {"this_property": ["Our DFT code, r²SCAN+rVV10 single point with Bader charges (12 atoms, 120 k-points): 77 s on 4 vCPUs (Intel Xeon)."]}}